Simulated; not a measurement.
{"title": "Diffusion of Nb through TiB₂, as an interstitial", "method": "Plane-wave PAW DFT in our DFT code, in a neutral periodic cell of the ideal crystal, of fixed size, at 0 K, with no zero-point energy or spin–orbit coupling. The learned potential PET-OMat-S 1.0 proposed starting structures, and gives none of the values. r²SCAN relaxed them with quicker settings: a 2×2×2 k-mesh, a smearing of 0.2 eV, coarser grids, larger cores for a host's late metals, and plane waves that fade out around 390 eV. r²SCAN's energies are single points at those structures, on a 6×6×5 mesh (interpolated from a coarser one) with that cutoff at 390 eV and a search for lower electronic and magnetic states, and are extrapolated from a smearing of 0.1 eV to none. PBEsol, RPBE and optB86b-vdW gave single points on the coarse mesh, with spin only where r²SCAN has moments and with those structures stretched to each one's own lattice, and take r²SCAN's correction for the mesh.", "search": "The potential found 28 forms and tried 184 paths between them. r²SCAN then made 46 relaxations, screened the saddles that could matter by single points, and made 44 climbing-image elastic bands, from bent starts. No saddle's vibrations were calculated. The search lets the guest push out a host atom that stays near, but adds no other defect to the ideal crystal. This is diffusion through the perfect lattice, while in a real film grain boundaries are often much faster.", "definitions": "The migration barrier is the highest saddle of the lowest path found on which the guest can travel without end, over the defect's lowest form. The highest saddle over the guest's own element is the solution energy plus the barrier. The guest comes from body-centred cubic Nb. A relaxation volume is by how much the defect would swell the crystal at a fixed shape (which the bulk modulus also assumes), and directions are on the conventional cell's three axes.", "known_errors": "Interstitials' barriers in compounds haven't been checked against measurements. In tests, a final mesh 1.6 times as dense moved 9 barriers by 0.01 eV on average (0.4% of their size, and 0.03 eV at most), and 21 vacancies' formation energies by 0.03 eV on average (1.4% of their size, and 0.13 eV at most). Cells of twice the size moved 14 barriers by 0.09 eV on average (3.0% of their size, and 0.39 eV at most), and 12 vacancies' formation energies by 0.07 eV on average (2.3% of their size, and 0.29 eV at most). VASP in our DFT code's place moved 7 barriers by 0.01 eV on average (0.3% of their size, and 0.02 eV at most), and 4 vacancies' formation energies by 0.01 eV on average (0.3% of their size, and 0.02 eV at most). The search can miss a lower path or form. Of 53 routes that a test searched again, twice as hard and with other potentials, 4 ended with a saddle or a resting form over 0.1 eV lower, and 2 with one that much higher, by up to 23% of the barrier. ", "host": {"name": "TiB₂", "structure": "AlB₂ type", "space_group": "P6/mmm (191)", "r²SCAN lattice constants, Å": [3.025, 3.025, 3.222], "r²SCAN bulk modulus, GPa": 263, "supercell": "192 sites, at least 12.1 Å from their images", "formation energy, eV per atom": {"r²SCAN": -1.12, "PBEsol": -1.13, "RPBE": -1.04, "optB86b-vdW": -1.1}, "r²SCAN mean Bader charges, e": {"Ti": 1.54, "B": -0.77}, "r²SCAN chemical potentials, in eV from the pure elements'": {"Ti-rich": {"Ti": 0.0, "B": -1.68}, "B-rich": {"Ti": -3.36, "B": 0.0}}}, "no_result": "The highest saddle of the lowest path wasn't converged in r²SCAN.", "the lowest form, in r²SCAN": {"form": "The guest is on a site of Ti, 0.07 Å from its centre. Empty or shared site: Ti (3.0 Å from the guest). An atom of Ti (3.1 Å from the guest) lies off the sites, 1.79 Å from an atom of Ti. An atom of Ti (3.1 Å from the guest) lies off the sites, 1.79 Å from an atom of Ti.", "guest's nearest atoms' distances, Å": {"B": [2.4, 2.4, 2.42, 2.42, 2.43, 2.43, 2.44, 2.44, 2.44, 2.44, 2.45, 2.45], "Ti": [3.06, 3.06, 3.07, 3.07, 3.08, 3.08, 3.09]}, "guest's Bader charge, e": 1.44, "guest's Bader volume, Å³": 11.5, "guest's moment, μB": 0.0, "relaxation volume, Å³": 22.4, "atoms around the guest (x y z from it, Å)": "B 1.47 0.88 1.68; B 1.47 -0.89 -1.68; B -0.06 1.76 1.65; B -0.06 -1.77 -1.65; B -1.58 0.88 1.63; B -1.58 -0.88 -1.63; B -0.08 1.78 -1.66; B -0.08 -1.78 1.66; B -1.58 -0.88 1.63; B -1.58 0.88 -1.63; B 1.43 0.93 -1.76; B 1.43 -0.93 1.76; Ti -1.58 2.62 0.00; Ti -1.58 -2.62 0.00; Ti 1.39 2.74 0.00; Ti 1.39 -2.74 0.00; Ti 2.95 0.89 -0.13; Ti 2.95 -0.88 0.13; Ti -3.09 0.00 0.00; Ti -0.07 0.00 3.24; Ti -0.07 0.00 -3.24"}, "run_times": ["r²SCAN relaxation of the perfect supercell, in our DFT code (192 atoms): 76 s on 16 vCPUs (AMD EPYC).", "r²SCAN single points at the full cutoff, on the fine mesh with a search for lower electronic states, and on the coarse mesh, in our DFT code (192 atoms): 831 s on 16 vCPUs (Intel Xeon).", "single points in PBEsol, RPBE, optB86b-vdW, in our DFT code (192 atoms): 170 s on 8 vCPUs (AMD EPYC).", "relaxations of a reference crystal or molecule in each functional, in our DFT code, 8 runs (1 to 36 atoms): 5 to 49 s each on 8 vCPUs (AMD EPYC).", "a search for forms and paths with the learned potential PET-OMat-S 1.0, which only proposes structures, 2 runs (193 atoms): 5,163 to 7,180 s each on 8 vCPUs (AMD EPYC, Intel Xeon).", "a stretch of the search for the lowest path, which is many r²SCAN relaxations and elastic bands, in our DFT code (193 atoms): 2,240 s on one H100.", "r²SCAN single points at the full cutoff, on the fine mesh with a search for lower electronic states, and on the coarse mesh, in our DFT code, 7 runs (193 atoms): 31 to 34 s each on one H100.", "single points in PBEsol, RPBE, optB86b-vdW, in our DFT code (193 atoms): 44 s on one H100."]}